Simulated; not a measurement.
{"formula": "La2Ni9Ge", "space_group": "Cmmm", "property": "orbital make-up of the electronic states", "method": {"name": "r²SCAN, with Löwdin's projections of the states", "program": "our DFT code", "known_error": "In our tests on 61 crystals, our DFT code and VASP agreed within 0.05 eV on a centre and 1 point on a share nine times in ten, but another choice of orbitals often changes a share by 10 to 60% of itself, and typically moves a centre by 0.1 eV, or by 0.3 for an early metal's d and 0.7 for a metal's p."}, "notes": ["Our DFT code projects the states on free atoms' orbitals, made orthogonal by Löwdin's method, and our own script averages over energy, so counts and shares are approximate.", "A shell's centre is the mean energy of the middle 80% of its filled states, over all its element's atoms, and its marks are the means around their 10% and 90% points. Its count includes its share of the bonds, so a formally empty shell has one too.", "Energies are from the Fermi level, and states are counted down to −12 eV, or −17 for La 5d, Ge 4s and Ge 4p. A shell may have gaps between its marks, so its centre is a mean and needn't be a level. Weight in a distant band can pull a mark far out, and the centre too.", "Densities of states are of both spins, and are converged to about 5%, except beside narrow peaks and in dips. Those at the Fermi level are averaged over about 0.1 eV, so beside a steep edge they take in its tail.", "The rest of the states lies in shells that aren't named, such as most elements' outer s, or in no orbital, as between the atoms. Most metals' empty p shells aren't projected on, so their neighbours' counts and shares take in part of that weight.", "The d shell of La is wide enough to take in part of the neighbours' states, so its weight in the filled states and at the Fermi level can be too high.", "The f shell of La is empty in the free atom, so its count is mixed in from other states, and its weight in the filled states and at the Fermi level depends much on the projection."], "caution": "The crystal's structure or ground state is in some doubt; see the notes after the results.", "structure": {"cell": {"a": 5.055, "b": 8.487, "c": 7.955}, "sites": [["La", "4k", 0, 0, 0.2394], ["Ni", "2b", 0.5, 0, 0], ["Ni", "4e", 0.25, 0.25, 0], ["Ni", "4f", 0.25, 0.25, 0.5], ["Ni", "8n", 0, 0.3333, 0.2477], ["Ge", "2c", 0.5, 0, 0.5]], "relaxed_in": "r²SCAN", "starting_structure": "a guess, made by putting other elements into another crystal's structure, and relaxing or resizing it with learned potentials"}, "values": {"filled_shells": {"La 5d": {"electrons_per_atom": 2.5, "centre_eV": -2.87, "lower_mark_eV": -5.5, "upper_mark_eV": -0.8}, "La 4f": {"electrons_per_atom": 0.3, "centre_eV": -1.85, "lower_mark_eV": -3.6, "upper_mark_eV": -0.5}, "Ni 3d": {"electrons_per_atom": 8.9, "centre_eV": -1.82, "lower_mark_eV": -3.3, "upper_mark_eV": -0.6}, "Ge 4s": {"electrons_per_atom": 1.4, "centre_eV": -9.62, "lower_mark_eV": -10.3, "upper_mark_eV": -4.7}, "Ge 4p": {"electrons_per_atom": 3.2, "centre_eV": -3.95, "lower_mark_eV": -6.2, "upper_mark_eV": -1.1}}, "states_at_the_fermi_level_per_eV_per_atom": 0.68, "mean_states_per_eV_per_atom_in_ranges_from_the_fermi_level": {"−1.5 to 0 eV": 2.02, "−0.3 to 0 eV": 0.8, "0 to 0.3 eV": 0.6, "0 to 1.5 eV": 0.57}, "shares_at_the_fermi_level_percent": {"Ni 3d": 77, "La 5d": 7, "Ge 4p": 4, "La 4f": 1, "the rest": 10}, "states_at_the_fermi_level_per_eV_per_atom_of_its_element": {"La 5d": 0.29, "La 4f": 0.046, "Ni 3d": 0.71, "Ge 4s": 0.012, "Ge 4p": 0.34}}, "ground_state": {"method": "r²SCAN", "program": "our DFT code", "energy_above_hull_meV_per_atom": 0, "magnetic_order": "ferromagnetic"}, "notes_on_the_results": {"notes": ["Within 1.5 eV of the Fermi level the density of states, per eV and atom and averaged over about 0.1 eV, is highest (3.30) at −0.95 eV. Within 1.5 eV of the Fermi level it is lowest (0.44) at +0.45 eV.", "The remaining notes are on the crystal's structure and ground state.", "DFT often gives a metal weak moments that the real one lacks, so this one's may not be real."]}, "run_times": {"this_property": ["Our DFT code, r²SCAN single point with density of states (12 atoms, 320 k-points, 2,025-point k-mesh for the density of states, spin-polarised): 2.0 min on 16 vCPUs (AMD EPYC)."]}}